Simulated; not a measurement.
{"property": "nucleation of a metal on a surface: a small cluster, flat against heaped", "metal": "Co", "atoms": 6, "substrate": "α-cristobalite SiO₂(101) with 4.9 Si–CH₃ per nm²", "series": ["Co clusters on α-cristobalite SiO₂(101) with 4.9 Si–CH₃ per nm², by the number of atoms", "Clusters of 6 atoms on α-cristobalite SiO₂(101) with 4.9 Si–CH₃ per nm², by the metal", "Clusters of 6 Co atoms, by the substrate"], "slab": "The slab was cut from the bulk crystal, with two sheets of tetrahedra. Its lowest layers are held at the bulk's places, and their cut bonds are capped with H. Its top was annealed with the learned potential PET-MAD-S 1.6, and r²SCAN+rVV10 then chose among several forms. Its cell has 128 atoms.", "method": "Plane-wave PAW DFT, with a dipole correction, a 2×2 k-mesh and 0.03 eV of Gaussian smearing, from which the energies are extrapolated to none. r²SCAN+rVV10 (cutoff 570 eV) chose the structures. PBEsol (510 eV) and rev-vdW-DF2 (510 eV) relaxed those again wherever they give a value, with no wider search. All are on r²SCAN+rVV10's lattice. HSE06+D3(BJ) (510 eV) gives single points on r²SCAN+rVV10's structures. In the DFT code each final energy had a search for lower electronic states with collinear spins, which doesn't try every magnetic order. There is no spin–orbit, zero-point or thermal term, and no vibrations were calculated. The free atom is in each method's lowest state, which needn't be the real atom's.", "search": "The learned potentials PET-MAD-S v1.6.0 and PET-OMat-S v1.0.0 (with D3) and a third one relaxed 614 random, grown and altered starts, some of them as deep as the lone adatom, and any that split or came within 4.3 Å of its periodic image was dropped. r²SCAN+rVV10 at 450 eV on a 1×1 k-mesh shifted off Γ began to relax 26 of their low structures, and went on with 9, of which 3 had the full settings. A potential also chose some of the relaxations' steps, but every structure here ends on DFT's own forces (at most 0.06 eV/Å, or 0.08 in the other relaxed methods).", "definitions": "A cluster is heaped if an atom sits on top of others, or stands over 1.2 Å above one and clearly further from the slab, so an upright one counts. Any other is called flat, and can be tilted, puckered or even three-dimensional. Either may be a saddle. One under which a bond of the slab has parted counts apart, as reacted. Reactions, alloying and defects weren't searched for. But for their difference, the energies are of the lower of flat and heaped, and a positive binding is a gain.", "known_errors": "This method missed our own marks against measurements. In r²SCAN+rVV10, dimers' binding on metals had a median error of 47% (0.09 eV; always guessing the measured median gives 34%), too strong in 6 of 14, with the right sign in 10 of 11 changes over 0.1 eV. Lone atoms' binding, nearly all on metals, had a median error of 26% (0.53 eV; always guessing the measured median gives 15%), too strong in 21 of 26, with the right sign in 48 of 62 changes over 0.1 eV. Whether the flat cluster of six is the lower gave the observed wetting in 50 of 59 pairs, and wrongly said 'wets' in 9 and 'does not wet' in 0, while guessing that metals alone are wetted gets 50. No nitride, silica or passivated face was among these. A search of twice the effort from another seed, on 25 random pairs of this sort, ended over 0.1 eV lower for 8 of 129 structures and as much higher for 1 (by at most 1.2 eV, or 11% of that one's binding against free atoms). It found 6 forms that the first hadn't, and missed 3. With a denser mesh (and a metal one layer thicker) or a wider sheet, the binding per atom of 12 clusters of four against free atoms moved by at most 0.09 eV (2%). Heaped less flat moved by at most 0.11 eV (10% of its mean size), but for one case whose new search missed the lowest heap, by 2.0 eV.", "doubts": ["Some of these results are doubtful; see the notes after them."], "energies_eV": {"binding per atom, against lone adatoms": {"r²SCAN+rVV10": 2.0, "PBEsol": 2.92, "rev-vdW-DF2": 2.54, "HSE06+D3(BJ)": 1.4}, "binding of the last atom, against a lone adatom": {"r²SCAN+rVV10": 3.15, "PBEsol": 4.54, "rev-vdW-DF2": 3.98}, "energy per atom over the bulk metal": {"r²SCAN+rVV10": 2.35, "PBEsol": 2.44, "rev-vdW-DF2": 2.29}, "binding per atom, against free atoms": {"r²SCAN+rVV10": 2.54, "PBEsol": 3.38, "rev-vdW-DF2": 2.88, "HSE06+D3(BJ)": 1.66}, "binding against two clusters, of 4 and 2 atoms": {"r²SCAN+rVV10": 3.97, "PBEsol": 4.9, "rev-vdW-DF2": 4.35, "HSE06+D3(BJ)": 2.72}, "binding against two clusters, of 3 and 3 atoms": {"r²SCAN+rVV10": 4.5, "PBEsol": 5.25, "rev-vdW-DF2": 5.28}}, "agreement_on_the_sign": {"binding per atom, against lone adatoms": "all 4 methods agree"}, "forms_not_found": {"flat": "Of the flat structures that r²SCAN+rVV10 followed, 8 became heaped."}, "reacted_over_the_lowest_intact_in_r²SCAN+rVV10_eV": -0.81, "structures_in_r²SCAN+rVV10": {"surface_cell_ang": [[12.86, 0.0], [-2.05, 12.69]], "heaped": {"shape": "three-dimensional", "raised_atoms": 3, "distances_between_neighbours_ang": [2.25, 2.25, 2.26, 2.28, 2.28, 2.31, 2.31, 2.31, 2.32, 2.36, 2.37, 2.4, 3.19, 3.28], "each_atom's_nearest_in_the_slab_ang": ["H 3.43", "O 2.31, H 2.36", "H 2.08, H 2.22, C 2.57", "H 3.91", "H 1.95, C 2.46", "H 3.13, H 3.26"], "heights_over_the_clean_slab's_highest_atom_but_H_ang": [2.78, 0.58, 1.44, 3.11, 0.96, 2.36], "largest_move_of_a_slab_atom_but_H_ang": 0.28, "bader_charge_e": 0.11, "atoms'_Hirshfeld_moments_muB": [2.5, 2.2, 2.1, 2.5, 2.0, 2.4], "moment_of_the_cell_muB": 14.0, "highest_filled_and_lowest_empty_level_on_the_mesh_from_the_vacuum_eV": [-3.83, -3.06], "binding_within_the_cluster_lifted_off_and_frozen_eV": 14.46, "binding_of_that_frozen_cluster_to_the_slab_eV": 0.78, "distance_to_its_periodic_image_ang": 9.7, "atoms_from_its_middle_ang": ["Co 0.13 -1.30 0.91", "Co -0.50 -0.90 -1.29", "Co 1.60 -0.24 -0.43", "Co 0.50 0.92 1.24", "Co -0.17 1.30 -0.91", "Co -1.56 0.22 0.49"], "nearest_slab_atoms_ang": ["H -1.39 2.56 -1.77", "H 2.50 0.44 -2.18", "H 3.14 -1.20 -1.73", "O -0.72 -1.28 -3.56", "H -2.41 -2.29 -1.17", "H 0.23 3.40 -1.95", "C -0.71 3.14 -2.44", "C 3.31 -0.30 -2.34", "C -2.23 -3.03 -1.97", "H -1.34 -3.61 -1.70", "H 2.40 2.71 -1.78", "Si -2.03 -2.27 -3.64", "H 4.25 0.16 -2.04", "O 0.38 1.05 -4.18"]}, "reacted": {"shape": "three-dimensional", "distances_between_neighbours_ang": [2.25, 2.25, 2.26, 2.26, 2.28, 2.28, 2.28, 2.32, 2.35, 2.4, 2.4, 2.42, 3.06], "each_atom's_nearest_in_the_slab_ang": ["O 2.14", "H 2.87", "C 1.93", "H 3.21", "O 2.15", "Si 2.25"], "heights_over_the_clean_slab's_highest_atom_but_H_ang": [-0.16, 1.69, 1.84, 1.84, -0.08, 0.06], "slab_bonds_parted": {"C–Si": 1}, "largest_move_of_a_slab_atom_but_H_ang": 4.04, "bader_charge_e": 0.61, "atoms'_Hirshfeld_moments_muB": [2.0, 2.0, 1.9, 2.3, 2.1, 1.8], "moment_of_the_cell_muB": 12.0, "highest_filled_and_lowest_empty_level_on_the_mesh_from_the_vacuum_eV": [-3.81, -2.97], "distance_to_its_periodic_image_ang": 10.2, "atoms_from_its_middle_ang": ["Co 0.71 -1.12 -1.03", "Co -0.57 -1.15 0.82", "Co -0.76 1.12 0.97", "Co 1.39 0.01 0.98", "Co -1.41 0.00 -0.94", "Co 0.64 1.14 -0.81"], "nearest_slab_atoms_ang": ["C -1.07 2.78 1.91", "O 0.81 -2.65 -2.51", "O -2.77 0.34 -2.57", "Si 0.97 0.85 -3.02", "H -1.18 2.50 2.97", "H -2.00 3.20 1.55", "H -0.26 3.51 1.81", "O 1.95 -0.48 -3.31", "H -3.54 -1.70 -0.53", "H -1.05 -3.79 -0.18", "Si 1.80 -2.02 -3.70", "H 3.67 1.40 -0.81", "H 0.23 4.17 -0.91", "Si -1.90 1.14 -3.74", "H 3.80 -1.06 -1.17", "O -0.44 0.48 -3.84", "C -4.43 -1.18 -0.90", "Si -0.47 -3.72 -2.57", "Si -4.18 -0.56 -2.61", "H -4.65 -0.37 -0.20"]}}, "states_in_HSE06+D3(BJ)": {"heaped": {"moment_of_the_cell_muB": 14.0, "highest_filled_and_lowest_empty_level_on_the_mesh_from_the_vacuum_eV": [-4.25, -2.44]}, "clean slab": {"band_edges_from_the_vacuum_on_a_2x2_mesh_through_Gamma_eV": [-8.12, -0.72]}}, "lone_adatom": {"binding_against_the_free_atom_eV": {"r²SCAN+rVV10": 0.54, "PBEsol": 0.46, "rev-vdW-DF2": 0.34, "HSE06+D3(BJ)": 0.26}, "in_r²SCAN+rVV10": {"each_atom's_nearest_in_the_slab_ang": ["O 2.12"], "heights_over_the_clean_slab's_highest_atom_but_H_ang": [0.3], "largest_move_of_a_slab_atom_but_H_ang": 0.15, "bader_charge_e": 0.06, "atoms'_Hirshfeld_moments_muB": [2.8], "moment_of_the_cell_muB": 3.0, "highest_filled_and_lowest_empty_level_on_the_mesh_from_the_vacuum_eV": [-3.77, -2.11]}}, "free_atom's_unpaired_electrons": {"r²SCAN+rVV10": 3.0, "PBEsol": 3.0, "rev-vdW-DF2": 3.0, "HSE06+D3(BJ)": 3.0}, "bulk_metal_cohesive_energy_eV": {"r²SCAN+rVV10": 4.89, "PBEsol": 5.82, "rev-vdW-DF2": 5.17}, "fcc_Co_over_the_hcp_that_is_the_reference_eV": {"r²SCAN+rVV10": -0.04, "PBEsol": 0.02, "rev-vdW-DF2": 0.02}, "clean_slab_in_r²SCAN+rVV10": {"band_edges_from_the_vacuum_on_a_2x2_mesh_through_Gamma_eV": [-7.33, -0.64]}, "other_runs": "Those of the lone adatom, the clean slab and the other references are in this pair's record of two atoms, and each smaller cluster's in its own.", "notes_on_the_results": {"doubts": ["With 1, 2, 3, 4, 5 and 6 Co a reacted structure lies lower in r²SCAN+rVV10, so the intact ones that the energies use are only metastable.", "The program questioned the state or energy of the lone adatom in HSE06+D3(BJ) (dispersion_reference_change)."]}, "run_times": ["relaxations with a learned potential, and not DFT, 4 runs (134 atoms): 1 to 23 s each on one shared H100.", "search for a cluster's structures on the learned potential PET-MAD-S v1.6.0 (134 atoms): 2,076 s on 8 vCPUs (AMD EPYC).", "search for a cluster's structures on the learned potential PET-OMat-S v1.0.0 (134 atoms): 1,499 s on 8 vCPUs (AMD EPYC).", "r²SCAN+rVV10 points of a first look at a cluster (first steps chosen on PET-OMat-S v1.0.0, corrected to them), in the DFT code, 12 runs (134 atoms): 247 to 845 s each on 8 vCPUs (AMD EPYC, AMD EPYC 9755, Intel Xeon).", "r²SCAN+rVV10 points of a first look at a cluster, in the DFT code, 3 runs (134 atoms): 447 to 1,250 s each on 8 vCPUs (Intel Xeon).", "r²SCAN+rVV10 points of a first look at a cluster (first steps chosen on PET-MAD-S v1.6.0, corrected to them), in the DFT code, 11 runs (134 atoms): 309 to 1,165 s each on 8 vCPUs (AMD EPYC, AMD EPYC 9755, Intel Xeon).", "r²SCAN+rVV10 points that relax a cluster (first steps chosen on PET-OMat-S v1.0.0, corrected to them), in the DFT code, 4 runs (134 atoms): 561 to 4,401 s each on 8 vCPUs (AMD EPYC, Intel Xeon).", "r²SCAN+rVV10 points that relax a cluster, in the DFT code, 3 runs (134 atoms): 319 to 2,676 s each on 8 vCPUs (AMD EPYC, Intel Xeon).", "r²SCAN+rVV10 points that relax a cluster (first steps chosen on PET-MAD-S v1.6.0, corrected to them), in the DFT code, 2 runs (134 atoms): 2,748 to 5,583 s each on 8 vCPUs (Intel Xeon).", "r²SCAN+rVV10 points that relax a cluster, with the search for lower states, in the DFT code (134 atoms): 1,378 s on 16 vCPUs (Intel Xeon 6975P-C).", "r²SCAN+rVV10 points that relax a cluster, with the search for lower states (first steps chosen on PET-OMat-S v1.0.0, corrected to them), in the DFT code (134 atoms): 1,958 s on 16 vCPUs (Intel Xeon 6975P-C).", "r²SCAN+rVV10 points that relax a cluster, with the search for lower states (first steps chosen on PET-MAD-S v1.6.0, corrected to them), in the DFT code (134 atoms): 2,219 s on 16 vCPUs (Intel Xeon).", "search for a cluster's structures at the lone adatom's depth, on the learned potential PET-MAD-S v1.6.0 (134 atoms): 561 s on 16 vCPUs (AMD EPYC).", "search for a cluster's structures at the lone adatom's depth, on the learned potential PET-OMat-S v1.0.0 (134 atoms): 374 s on 16 vCPUs (Intel Xeon).", "PBEsol points that relax a cluster, with the search for lower states (first steps chosen on PET-OMat-S v1.0.0, corrected to them), in the DFT code (134 atoms): 408 s on 16 vCPUs (AMD EPYC).", "rev-vdW-DF2 points that relax a cluster, with the search for lower states (first steps chosen on PET-OMat-S v1.0.0, corrected to them), in the DFT code (134 atoms): 719 s on 16 vCPUs (AMD EPYC).", "HSE06+D3(BJ) single point of a cluster on its slab, with the search for lower states, in the DFT code (134 atoms): 9,481 s on 32 vCPUs (AMD EPYC).", "r²SCAN+rVV10 single points of a cluster lifted off its slab, with the search for lower states, in the DFT code (6 atoms): 1,400 s on 8 vCPUs (AMD EPYC 9755)."]}